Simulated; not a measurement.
{"series": "Adsorption of H2S on β-Ga₂O₃(010)", "what_changes": "how the surface is ended", "about": "These values are gathered from the members' own records, and the series may have further members that aren't given here. A pair of members is compared in the methods that have both. The methods disagree on it if two put it in opposite orders, each by more than any stated margin, and it's otherwise too close to tell if one is within that margin. Signs are counted likewise. A percentage is null where the mean size is within the margin. Agreement between methods doesn't show that they're right.", "quantities": [{"quantity": "adsorption energy, in eV", "methods_and_checks": ["Plane-wave PAW DFT, with one adsorbate in a periodic slab's cell. A learned potential proposed the poses, r²SCAN+rVV10 relaxed the best, and the other functionals took its lowest structure, which they relaxed again on metals and left as it was elsewhere, so another form may be lower in them. Each value is for the lowest structure found in which the adsorbate stays whole, counted from the clean slab and the free adsorbate, and is negative for binding. A member that reacted in every start, or in effect in its lowest structure, is missing. Reactions weren't searched for and no barrier was calculated, so a member with no remark on a lower product may be only metastable too. Members can also differ in their cell, as each one's coverage shows, and unlike surfaces in their slab's thickness and in how fully they're ended."], "members": [{"member": "bare β-Ga₂O₃(010)", "note": "0.7 per nm²; S bonded to the surface's Ga at 2.44 Å, hydrogen-bonded; counted from a metastable form of the clean slab; the search also met a lower product of a reaction, at -2.76 eV in r²SCAN+rVV10; its class is unchecked against measurements", "r²SCAN+rVV10": -1.07, "rev-vdW-DF2": -0.95, "RPBE-D3": -0.84, "HSE06-D3": -1.05, "ωB97M-V": -0.9}, {"member": "fluorinated β-Ga₂O₃(010), with 2.9 terminal F and 8.7 bridging F per nm²", "note": "0.7 per nm²; S bonded to the surface's Ga at 2.38 Å, hydrogen-bonded; counted from a metastable form of the clean slab; its class is unchecked against measurements", "r²SCAN+rVV10": -1.27, "rev-vdW-DF2": -1.13, "RPBE-D3": -0.96, "HSE06-D3": -1.25, "ωB97M-V": -1.12}, {"member": "hydroxylated β-Ga₂O₃(010), with 5.8 terminal OH and 5.8 bridging OH per nm²", "note": "0.7 per nm²; S partly bonded to the surface's Ga at 2.69 Å, hydrogen-bonded; counted from a metastable form of the clean slab; its class is unchecked against measurements", "r²SCAN+rVV10": -0.62, "rev-vdW-DF2": -0.51, "RPBE-D3": -0.52, "HSE06-D3": -0.59, "ωB97M-V": -0.52}], "agreement": {"margin": 0.05, "all methods": {"on_each_member's_sign": {"agree": 3, "disagree": 0}, "on_each_pair's_order": {"agree": 3, "disagree": 0}}, "rev-vdW-DF2 against r²SCAN+rVV10": {"on_each_member's_sign": {"agree": 3, "disagree": 0}, "on_each_pair's_order": {"agree": 3, "disagree": 0}, "mean_difference": 0.123, "mean_absolute_difference_as_percent_of_the_mean_size": 12.5, "mean_absolute_difference_in_changes_between_members_as_percent_of_their_mean_size": 4.6}, "RPBE-D3 against r²SCAN+rVV10": {"on_each_member's_sign": {"agree": 3, "disagree": 0}, "on_each_pair's_order": {"agree": 3, "disagree": 0}, "mean_difference": 0.213, "mean_absolute_difference_as_percent_of_the_mean_size": 21.6, "mean_absolute_difference_in_changes_between_members_as_percent_of_their_mean_size": 32.3}, "HSE06-D3 against r²SCAN+rVV10": {"on_each_member's_sign": {"agree": 3, "disagree": 0}, "on_each_pair's_order": {"agree": 3, "disagree": 0}, "mean_difference": 0.0233, "mean_absolute_difference_as_percent_of_the_mean_size": 2.4, "mean_absolute_difference_in_changes_between_members_as_percent_of_their_mean_size": 1.5}, "ωB97M-V against r²SCAN+rVV10": {"on_each_member's_sign": {"agree": 3, "disagree": 0}, "on_each_pair's_order": {"agree": 3, "disagree": 0}, "mean_difference": 0.14, "mean_absolute_difference_as_percent_of_the_mean_size": 14.2, "mean_absolute_difference_in_changes_between_members_as_percent_of_their_mean_size": 10.8}}}]}